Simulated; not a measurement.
{"formula": "Ra2GdBiO6", "space_group": "R-3", "property": "refractive index and optical absorption", "method": {"name": "r²SCAN by independent particles, moved to HSE06's gap, without excitons, local fields, phonons or spin–orbit coupling", "program": "dft", "known_error": "We have no test on magnets, and in our tests on 54 other crystals with direct gaps over 1.2 eV, it missed the refractive index measured below the gap by 3% on average."}, "notes": ["In a magnet one shift for all transitions is crude, and those within an ion's own shell, which colour many such crystals, are missing. If p, d or f levels of Bi form a band edge, spin–orbit coupling mixes them, which can brighten a weak or forbidden transition, though not one that parity forbids. r²SCAN misplaces the f levels of Gd, so the transitions from or to them are unreliable.", "The onsets share the error of HSE06's gap. In our tests on 150 semiconductors to which it gave 1 to 4 eV, HSE06 missed the measured gap by 0.3 eV on average, and was up to about 1 eV too narrow in ionic ones.", "The remaining notes are on the crystal's structure and ground state.", "Nearly all the compounds of Ra from which the hull is built are copies of like elements' compounds, so a missing competing phase is likelier than usual.", "The gap in r²SCAN is typically 20 to 30% too narrow, by our tests.", "r²SCAN can choose the wrong magnetic order, or give one to a crystal that really has none."], "caution": "Some of these results are doubtful; see the notes after them.", "values": {"refractive_index_at_long_wavelengths": 2.07, "electronic_permittivity": 4.28, "refractive_index_at_589_nm": 2.13, "abbe_number": 23, "onset_of_direct_absorption_at_1_per_μm_eV": 3.84, "onset_above_band_gap_eV": 0.36, "onset_of_direct_absorption_at_10_per_μm_eV": 4.18, "direct_absorption_at_589_nm_per_μm": 0, "efficiency_of_an_ideal_solar_cell_0.5_μm_thick_by_direct_absorption_percent": 0.2}, "structure": {"cell": {"a": 6.182, "c": 15.141}, "sites": [["Ra", "6c", 0, 0, 0.25], ["Gd", "3a", 0, 0, 0], ["Bi", "3b", 0, 0, 0.5], ["O", "18f", 0.0119, 0.5026, 0.247]], "relaxed_in": "r²SCAN", "starting_structure": "a guess, made by putting other elements into another crystal's structure, with its cell estimated from like compounds, by learned potentials and a fit to DFT's volumes"}, "ground_state": {"method": "r²SCAN", "program": "dft", "energy_above_hull_meV_per_atom": 0, "magnetic_order": "antiferromagnetic", "kind_of_order_is_decided_in_this_method": false}, "notes_on_the_results": {"notes": ["Every transition is moved up by 1.00 eV, which makes the least direct gap 3.61 eV, as in HSE06. The band gap in HSE06 is 3.48 eV, and without phonons nothing is absorbed between the two.", "The transition across r²SCAN's least direct gap is forbidden or nearly so: its Kane energy 2|p|²/m is under 0.01 eV. The first transition at that point whose mean Kane energy is 1 eV or more lies 0.22 eV higher.", "The polarisations' onsets lie close together: their spread, from where one reaches 1 per μm to where all do, is 0.06 eV.", "Up to 11 eV, the mean ε₂, smoothed by 0.1 eV, has peaks of 4.5 at 4.6 eV, 6.5 at 8.1 eV and 5.4 at 9.2 eV.", "The order of its spins splits polarisations that the given structure makes alike, so the spread of the onsets is unsure, and the birefringence may owe something to that order.", "The remaining notes are on the crystal's structure and ground state.", "The crystal's structure is within 0.1 Å of space group Fm-3m.", "The magnetic order is undecided, since the lowest states are too close to rank with confidence.", "The gap depends on the order: in r²SCAN and on the same k-points, another state, with a net moment of 7.0 μB per formula unit, has a gap that is 0.07 eV narrower."]}, "run_times": {"this_property": ["HSE06 single point with band energies (20 atoms, 18 k-points, bands at 8 k-points, spin-polarised): 42 s on 32 vCPUs (Intel Xeon).", "r²SCAN single point with independent-particle optics, 2 runs (20 atoms, 108 k-points, spin-polarised): 40 s (1 k-point for the optics, 78 empty bands) and 2.7 h (112 empty bands, k·p interpolation between the k-points) on 16 vCPUs.", "Together these used 44 vCPU-hours."]}}